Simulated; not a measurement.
{"material": "R-3m LiCoO₂(10-14) on Pnma CaTiO₃(010)", "family": "junctions of semiconductors and insulators", "design": {"substrate": "CaTiO3", "film": "LiCoO2", "fit": 1}, "method": "One abrupt interface between two stoichiometric slabs in vacuum, at 0 K, with the film strained to the substrate. Indices are on the axes of each space group's standard setting. Each crystal was relaxed beforehand in r²SCAN+rVV10 in VASP. The learned potential PET-MAD ranked its faces and endings, and with D3 chose the arrangement, and but for magnetic metals and some other magnets set the film's thinning and inner displacements and each slab's far face, which DFT holds as they are. r²SCAN+rVV10 in our DFT code (PAW, 480 eV, dipole correction) relaxed up to 6 Å on each side of the interface, and the same atoms of each slab alone, for up to three pairs of endings. The values are those of the pair with the highest work of separation less the cost of its two cuts, which is the potential's less what the bare slabs gain in DFT. Band edges are those of the unstrained bulk crystals in HSE06, plus any spin–orbit shift from r²SCAN in VASP, lined up by the atoms' potentials in each slab's middle, and followed to the interface along any field there.", "check_against_measurements": {"summary": "The valence offsets were compared with published measurements on 103 pairs, whatever face was measured, and the conduction offsets on 40, many of them derived from measured gaps. They were 0.91 and 0.93 eV off (root mean square). Half of the valence offsets were within 0.38 eV, but 19 missed by over 1 eV, and the worst by 3.9 eV. Sorted afterwards, those with a face that is said to be made neutral by a partly filled plane, or with a warning of a field, did no better than predicting no change, and those with a gap of over 6 eV were about 1.2 eV off. The work and the dipole are unchecked. About a fifth of the library was added after this comparison: most of its magnets, ordered alloys and semimetals, every crystal of over 24 atoms, and those with Pr, Nd or a noble gas.", "properties": {"valence offset": {"bar": "missed, with a mean error in a change of 0.92 eV, against a bar of 0.35 and 1.76 for predicting no change", "least_change_taken_as_resolved": "0.95 eV"}, "conduction offset": {"bar": "missed, with a mean error in a change of 0.70 eV, against a bar of 0.35 and 1.42 for predicting no change", "least_change_taken_as_resolved": "0.95 eV"}}}, "known_limit": "Our DFT code often warns that a k-mesh, which is shifted off Γ, lacks the crystal's symmetry. For 107 bulk crystals with that warning, the HSE06 gaps were within 0.1 eV of VASP's. Its effect on the slabs is untested.", "warnings": ["LiCoO₂ is taken to have no magnetic order, and so has no spin here, whether or not r²SCAN would give it a moment.", "Nothing tests how far the two crystals would react in time, or whether this interface could be grown. Other faces, endings or oxygen contents can give very different values."], "substrate": {"formula": "CaTiO3", "space_group": "Pnma", "lattice_lengths_A": [5.444, 7.62, 5.363], "face": "(010)", "cells_in_the_ending": 1, "outer_planes_before_relaxing": "O₂, Ti₂ at 0.3 Å, O₂ at 0.6 Å, Ca₂O₂ at 2.2 Å", "on_the_relaxed_bare_face": "each element's outermost atom lies at a depth of 0.0 Å for O, 0.4 Å for Ti and 2.0 Å for Ca", "hse06_gap_eV": 3.93, "r2scan_rvv10_gap_without_spin_orbit_coupling_eV": 2.82, "spin_orbit_coupling_included": false, "bare_ionisation_energy_eV": 7.66, "bare_electron_affinity_eV": 3.73}, "film": {"formula": "LiCoO2", "space_group": "R-3m", "lattice_lengths_A": [2.803, 2.803, 13.86], "face": "(10-14)", "cells_in_the_ending": 1, "outer_planes_before_relaxing": "LiCoO₂, LiCoO₂ at 2.1 Å", "on_the_relaxed_bare_face": "each element's outermost atom lies at a depth of 0.0 Å for O, 0.0 Å for Li and 0.2 Å for Co", "note": "The lattice lengths are the unstrained crystal's, and the bare levels the strained film's.", "hse06_gap_eV": 4.25, "r2scan_rvv10_gap_without_spin_orbit_coupling_eV": 1.92, "spin_orbit_coupling_included": false, "bare_ionisation_energy_eV": 6.2, "bare_electron_affinity_eV": 1.95}, "fit": "2 cells of LiCoO₂(10-14) on 1 of CaTiO₃(010), with [1-210] along [001], in 29.2 Å² and 122 atoms; the film is strained by −3.5% and −4.3% in the plane and +3.2% along its normal", "values": {"valence_offset_eV": 0.9, "conduction_offset_eV": 1.23, "work_of_separation_J_per_m2": 2.21, "shortest_distance_across_A": 1.91, "interface_dipole_eV": -0.56, "alignment": "staggered (type II), with the lower conduction edge in CaTiO₃ and the higher valence edge in LiCoO₂"}, "standard_errors": {}, "definitions": {"valence_offset_eV": "The film's valence edge less the substrate's.", "conduction_offset_eV": "The film's conduction edge less the substrate's.", "work_of_separation_J_per_m2": "The energy to part the interface into two relaxed slabs, with the film still strained.", "shortest_distance_across_A": "The shortest distance between an atom of the substrate and one of the film.", "interface_dipole_eV": "How far joining raises the film's levels against the substrate's, from where a common vacuum level puts them."}, "search": ["the learned potential PET-MAD, with D3's dispersion, relaxed 32 placings of 2 pairs of endings, and has a work of separation of 2.29 J/m² for this one", "CaTiO₃ ends, before relaxing and in one cell of its face, in O₂, Ti₂ at 0.3 Å, O₂ at 0.6 Å, Ca₂O₂ at 2.2 Å", "LiCoO₂ ends, before relaxing and in one cell of its face, in LiCoO₂, LiCoO₂ at 2.1 Å"], "other_endings": ["in the same DFT with CaTiO₃ ending in Ca₂O₂, O₂ at 1.6 Å, Ti₂ at 1.9 Å, O₂ at 2.2 Å, which ranks 1.12 J/m² behind: valence offset +0.18 eV, conduction offset +0.50 eV, dipole +1.11 eV and work of separation 1.08 J/m², with a bare ionisation energy of 5.27 eV for CaTiO₃ and Li–O nearest across (its joined cell's furthest atom, of Li, moved 0.45 Å)"], "bonding": "shortest distance across 1.91 Å (Co–O, the film's atom first); contacts within 1.17 times their covalent radii and 0.7 Å of both atoms' shortest: Co–O 6.9 per nm² at 1.91–2.02 Å, O–Ti 6.9 per nm² at 2.01–2.16 Å, Li–O 3.4 per nm² at 2.09 Å", "structure": {"cell_A": [[5.363, 0.0, 0.0], [0.0, 5.444, 0.0], [0.0, 0.0, 50.4]], "symbols": "Ca Ca O O O O Ti Ti O O Ca Ca O O O O Ti Ti O O Ca Ca O O O O Ti Ti O O Ca Ca O O O O Ti Ti O O Ca Ca O O O O Ti Ti O O O Li Co O O Li Co O O Li Co O O Li Co O O Li Co O O Li Co O O Li Co O O Li Co O O Li Co O O Li Co O O Li Co O O Li Co O O Li Co O O Li Co O O Li Co O O Li Co O O Li Co O O Li Co O", "substrate_atoms": 50, "positions_from_the_learned_potential_A": [[2.77, 0.26, 7.54], [5.28, 2.98, 7.54], [3.03, 2.59, 7.33], [5.02, 5.31, 7.33], [1.1, 1.6, 8.94], [1.59, 4.32, 8.94], [0.0, 0.05, 9.18], [2.68, 2.78, 9.18], [4.27, 3.81, 9.49], [3.78, 1.09, 9.49], [2.71, 5.23, 11.16], [5.34, 2.51, 11.16], [2.29, 2.82, 11.14], [0.4, 0.1, 11.14], [3.8, 1.14, 12.72], [4.24, 3.86, 12.72], [2.68, 2.72, 13.02], [0.0, 0.0, 13.02], [1.56, 4.3, 13.33], [1.12, 1.58, 13.33], [2.64, 0.22, 14.93], [0.04, 2.95, 14.93], [3.09, 2.62, 14.93], [4.95, 5.34, 14.93], [1.12, 1.58, 16.53], [1.56, 4.3, 16.53], [0.0, 0.0, 16.83], [2.68, 2.72, 16.83], [4.24, 3.86, 17.14], [3.8, 1.14, 17.14], [2.73, 5.22, 18.74], [5.32, 2.5, 18.74], [2.27, 2.82, 18.74], [0.41, 0.1, 18.74], [3.78, 1.16, 20.44], [4.27, 3.88, 20.32], [2.63, 2.64, 20.6], [0.04, 5.34, 20.61], [1.62, 4.38, 20.85], [1.09, 1.65, 20.94], [2.72, 0.0, 22.63], [0.0, 2.81, 22.67], [2.97, 2.88, 22.54], [5.09, 5.24, 22.53], [1.36, 1.36, 24.13], [1.34, 4.07, 24.46], [0.01, 0.07, 24.39], [2.73, 2.71, 24.37], [4.03, 4.08, 24.6], [4.05, 1.38, 24.42], [0.01, 3.06, 43.05], [4.04, 1.65, 43.07], [4.03, 4.31, 42.89], [0.01, 0.2, 42.83], [4.03, 4.37, 41.06], [0.01, 2.9, 40.97], [0.01, 0.22, 40.89], [1.35, 1.52, 40.73], [0.01, 0.24, 38.95], [4.03, 4.26, 38.83], [4.03, 1.54, 38.82], [0.01, 2.85, 38.69], [4.03, 1.58, 36.9], [0.01, 0.16, 36.77], [0.01, 2.89, 36.77], [1.35, 4.19, 36.64], [0.01, 2.93, 34.85], [4.03, 1.51, 34.72], [4.03, 4.23, 34.72], [0.01, 0.09, 34.59], [4.03, 4.27, 32.8], [0.01, 2.85, 32.67], [0.01, 0.13, 32.67], [1.35, 1.44, 32.54], [0.01, 0.15, 30.75], [4.04, 4.18, 30.57], [4.03, 1.46, 30.61], [0.01, 2.77, 30.48], [4.03, 1.47, 28.71], [0.01, 0.05, 28.51], [0.01, 2.77, 28.55], [1.35, 4.06, 28.37], [0.01, 2.79, 26.65], [4.02, 1.34, 26.48], [4.03, 4.12, 26.5], [0.02, 5.43, 26.41], [2.69, 3.06, 43.05], [1.35, 1.65, 43.07], [1.35, 4.31, 42.89], [2.69, 0.2, 42.83], [1.35, 4.37, 41.06], [2.69, 2.9, 40.97], [2.69, 0.22, 40.89], [4.03, 1.52, 40.73], [2.69, 0.24, 38.95], [1.35, 4.26, 38.83], [1.35, 1.54, 38.82], [2.69, 2.85, 38.69], [1.35, 1.58, 36.9], [2.69, 0.16, 36.77], [2.69, 2.89, 36.77], [4.03, 4.19, 36.64], [2.69, 2.93, 34.85], [1.35, 1.51, 34.72], [1.35, 4.23, 34.72], [2.69, 0.09, 34.59], [1.35, 4.27, 32.8], [2.69, 2.85, 32.67], [2.69, 0.13, 32.67], [4.03, 1.44, 32.54], [2.69, 0.15, 30.75], [1.35, 4.18, 30.62], [1.35, 1.45, 30.61], [2.69, 2.76, 30.44], [1.35, 1.46, 28.7], [2.69, 0.05, 28.47], [2.69, 2.76, 28.54], [4.03, 4.07, 28.41], [2.69, 2.79, 26.55], [1.37, 1.33, 26.59], [1.35, 4.11, 26.47], [2.68, 5.4, 26.54]], "relaxed_positions_A": [[2.77, 0.26, 7.54], [5.28, 2.98, 7.54], [3.03, 2.59, 7.33], [5.02, 5.31, 7.33], [1.1, 1.6, 8.94], [1.59, 4.32, 8.94], [0.0, 0.05, 9.18], [2.68, 2.78, 9.18], [4.27, 3.81, 9.49], [3.78, 1.09, 9.49], [2.71, 5.23, 11.16], [5.34, 2.51, 11.16], [2.29, 2.82, 11.14], [0.4, 0.1, 11.14], [3.8, 1.14, 12.72], [4.24, 3.86, 12.72], [2.68, 2.72, 13.02], [0.0, 0.0, 13.02], [1.56, 4.3, 13.33], [1.12, 1.58, 13.33], [2.64, 0.22, 14.93], [0.04, 2.95, 14.93], [3.09, 2.62, 14.93], [4.95, 5.34, 14.93], [1.12, 1.58, 16.53], [1.56, 4.3, 16.53], [0.0, 0.0, 16.83], [2.68, 2.72, 16.83], [4.24, 3.86, 17.14], [3.8, 1.14, 17.14], [2.73, 5.22, 18.74], [5.32, 2.5, 18.74], [2.27, 2.82, 18.74], [0.41, 0.1, 18.74], [3.78, 1.16, 20.43], [4.27, 3.88, 20.31], [2.63, 2.65, 20.62], [0.04, 5.34, 20.63], [1.63, 4.39, 20.85], [1.09, 1.65, 20.95], [2.72, -0.01, 22.65], [-0.0, 2.81, 22.69], [2.97, 2.88, 22.55], [5.08, 5.25, 22.54], [1.36, 1.37, 24.13], [1.34, 4.07, 24.46], [0.01, 0.07, 24.41], [2.72, 2.71, 24.39], [4.03, 4.09, 24.6], [4.05, 1.39, 24.42], [0.01, 3.04, 43.05], [4.03, 1.62, 43.07], [4.03, 4.28, 42.89], [0.01, 0.17, 42.83], [4.03, 4.35, 41.06], [0.01, 2.87, 40.97], [0.01, 0.2, 40.89], [1.35, 1.49, 40.73], [0.01, 0.21, 38.95], [4.03, 4.24, 38.83], [4.03, 1.52, 38.82], [0.01, 2.83, 38.69], [4.03, 1.56, 36.9], [0.01, 0.14, 36.78], [0.01, 2.86, 36.77], [1.35, 4.17, 36.64], [0.01, 2.9, 34.85], [4.03, 1.49, 34.72], [4.03, 4.21, 34.72], [0.01, 0.07, 34.59], [4.03, 4.25, 32.8], [0.01, 2.83, 32.67], [0.01, 0.11, 32.67], [1.35, 1.41, 32.54], [0.01, 0.14, 30.75], [4.03, 4.17, 30.6], [4.03, 1.44, 30.62], [0.01, 2.75, 30.49], [4.03, 1.46, 28.71], [0.0, 0.04, 28.55], [0.01, 2.77, 28.55], [1.35, 4.06, 28.38], [0.0, 2.79, 26.66], [4.01, 1.33, 26.51], [4.02, 4.12, 26.51], [0.02, 5.42, 26.42], [2.69, 3.04, 43.05], [1.35, 1.62, 43.07], [1.35, 4.28, 42.89], [2.69, 0.17, 42.83], [1.35, 4.35, 41.06], [2.69, 2.87, 40.97], [2.69, 0.2, 40.89], [4.03, 1.49, 40.73], [2.69, 0.21, 38.95], [1.35, 4.24, 38.83], [1.35, 1.52, 38.82], [2.69, 2.83, 38.69], [1.35, 1.56, 36.9], [2.69, 0.14, 36.78], [2.69, 2.86, 36.77], [4.03, 4.17, 36.64], [2.69, 2.9, 34.85], [1.35, 1.49, 34.72], [1.35, 4.21, 34.72], [2.69, 0.07, 34.59], [1.35, 4.25, 32.8], [2.69, 2.83, 32.67], [2.69, 0.11, 32.67], [4.03, 1.41, 32.54], [2.69, 0.14, 30.75], [1.34, 4.16, 30.64], [1.35, 1.44, 30.62], [2.69, 2.75, 30.45], [1.34, 1.46, 28.7], [2.69, 0.04, 28.5], [2.69, 2.76, 28.55], [4.03, 4.06, 28.42], [2.68, 2.78, 26.55], [1.36, 1.33, 26.63], [1.35, 4.11, 26.47], [2.68, 5.39, 26.55]], "largest_force_eV_per_A": 0.032}, "run_times": ["structure search with the learned potential PET-MAD and D3 (122 atoms): 219 s on 16 vCPUs (AMD EPYC).", "r²SCAN+rVV10 potentials and edges of a bulk crystal in our DFT code, 2 runs (4 to 20 atoms): 6 to 10 s each on 16 vCPUs (AMD EPYC).", "HSE06 band edges of a bulk crystal in our DFT code (20 atoms): 12 s on 60 vCPUs (AMD EPYC).", "HSE06 band edges of a bulk crystal in our DFT code (4 atoms): 6 s on 16 vCPUs (AMD EPYC).", "r²SCAN+rVV10 relaxation of a slab in our DFT code, 5 runs (50 to 122 atoms): 34 to 533 s each on 16 vCPUs (AMD EPYC, Intel Xeon).", "r²SCAN+rVV10 single point of a slab in our DFT code, 5 runs (50 to 122 atoms): 27 to 131 s each on 16 vCPUs (AMD EPYC, Intel Xeon)."]}